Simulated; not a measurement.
{"property": "local vibrational modes of a defect", "host": "orthorhombic Si₂N₂O", "formula": "Si2N2O", "defect": "N on a site of O paired with an interstitial H", "symbol": "N_O–H_i", "charge": "0", "space_group_of_the_host": "Cmc2_1", "series": ["Local modes of an interstitial H paired with another defect, in orthorhombic Si₂N₂O", "Local modes of N_O–H_i in orthorhombic Si₂N₂O, by charge", "Local modes of N_O–H_i(0) across hosts"], "method": "Every value is calculated by DFT, and not measured, in the plane-wave PAW program VASP 6.6.1, and is in the meta-GGA r²SCAN unless it's under another method's name. The cell has 80 sites, on the lattice of r²SCAN in our DFT code, with one mean-value k-point, a cutoff of 500 eV and the PAW files H_GW, N_GW_new, O_GW_new and Si. Each run began with a rough one in PBEsol. The form and spin that it starts from were the lowest at this charge in HSE06, in a search of many sites, shapes and spins in our DFT code, on an earlier build, in which this charge is stable for some Fermi levels. That leaves out states whose carrier spreads into the host's bands. Such a search misses a lower form in about 4% of cases. r²SCAN relaxed that start, and moved each light atom (H#2 and N#1) by ±0.02 Å along three axes. The other force constants began as the perfect supercell's in r²SCAN, with guessed springs for new bonds. Those that a local mode needs were then calculated, by further moves along it, until at least 95% of it lay along calculated moves. That analysis is by our own code. To compare methods, the screened hybrid HSE06 and the GGAs PBEsol and RPBE were each set to relax the defect in that cell, and to move it there along the highest of those modes, up to three (only the highest of a degenerate set), allowing for a small change in their shape. All keep that one lattice. Each method's own would change its values. A stretch's anharmonic levels solve Schrödinger's equation on r²SCAN's curve along that mode alone. That leaves out its coupling to bends, rotation and the neighbours' own motion, which matters most for H between two atoms or in a strong hydrogen bond. There is no dispersion term, spin–orbit coupling, temperature or zero-point expansion of the lattice.", "lab_check": "For modes of H, r²SCAN passed a check against 43 measured lines, mostly stretches, in Si, Ge, III–V and II–VI compounds and oxides. Taking the anharmonic fundamental where one is given, it was 3.3% off on average and 12% at worst, and its changes between defects in one host were 15% off, with the right sign in all 61 that were over 3%. Ten of those stretches have only a harmonic value, which was 5% too high on average. With the same anharmonic shifts, HSE06 was about 4% off (mostly too high), PBEsol 6% (mostly too low) and RPBE 3%. For modes of heavier atoms, r²SCAN passed a check against 45 measured lines in semiconductors, with none in an oxide. It found no mode for one. Its harmonic values of the rest were 2.0% off on average and 9% at worst, and its changes between defects in one host were 8% off, with the right sign in 269 of the 270 that were over 3%. HSE06 was about 2% off, and PBEsol and RPBE 3 to 4% too low. Over both H and heavier atoms, 45 isotope shifts were 4.6% off. Most of the measured lines were read in abstracts, reviews and tables, and no mode in a gap of the host's bands was among them.", "known_error": "In 95 defects in oxides, nitrides and other crystals with wide gaps, a cell of about twice this size changed local modes by 0.5% on average and 2.6% at most, but for one that relaxed otherwise. A 2×2×2 k-mesh changed those of about 120 defects by 0.2% on average and 3% at most. Harder PAW files at 950 eV changed 115 defects' modes by 0.5% on average and 7% at most. Moving every atom changed three defects' by at most 0.2%. A mode near a band's edge can count as local in one cell and not in another, and one can be missed if it's weakly localised, above all in a gap, or if it lies mostly on a displaced neighbour. Under 1,000 cm⁻¹ HSE06's values, which come from its forces, are now and then rough. ", "definitions": "A local mode here lies outside the perfect crystal's phonon bands (over 1% above their top, or in a gap and 2.5% clear of them), and has at least 30% of its kinetic energy on the light atoms and their neighbours. The defect's other atoms may have modes of their own, which are given apart, and only where they were calculated and lie over 2% above the bands. The point group is that of the atoms within about 3 Å of the defect, to 0.05 Å. Modes that it makes degenerate are given as one, at their mean, since the cell's shape and its k-points can split them, and can lower the point group too. Wavenumbers are harmonic unless they're called anharmonic, and are for each element's commonest isotope. Whether a mode shows in infrared absorption or Raman scattering isn't calculated. A light atom's force constants and own wavenumbers are with every other atom held, along its three principal axes, and aren't lines of a spectrum. Its quartiles are those of the wavenumbers among which its kinetic energy along that axis is shared once all atoms move. Inside the host's bands these are rough, since they rest mostly on the perfect crystal's force constants, and are no sharp lines. A small v is a vacancy.", "structure_in_r²SCAN": {"shape": "One N lies on a 2-fold site of O, with 1 H at 1.01 Å and 2 Si at 1.71 Å. One H lies between the sites, with 1 N at 1.01 Å. Those two atoms are 1.01 Å apart.", "point_group": "Cs", "atoms_Å": {"N#1": "0.000 0.000 0.000", "H#2": "-0.001 -0.921 0.425", "Si#3": "-1.600 0.495 -0.343", "Si#4": "1.599 0.495 -0.342"}, "largest_force_left_eV/Å": 0.008}, "electrons_in_r²SCAN": {"net_spin_μB": 0, "least_gap_within_one_spin_at_the_k_point_eV": 6.18, "energies_of_other_net_spins_above_it_unrelaxed_eV": {"2 μB": 6.15}}, "top_of_the_host's_phonon_bands_in_r²SCAN": "1209 cm⁻¹, from the force constants of a perfect cell of 160 sites. Those lack the long-range field of the longest longitudinal optical waves, which may lie higher, or in a gap. Without that field a gap among the optical bands can also close, and a mode in it then isn't listed.", "local_modes": [{"r²SCAN_wavenumber_cm⁻¹": 3513, "degeneracy": 1, "lies": "191% above the host's phonon bands", "motion": "It mainly stretches N#1–H#2.", "shares_of_its_kinetic_energy": {"H#2": 0.94, "N#1": 0.07}, "moves_for_a_longest_of_1": {"N#1": "0.00 0.06 -0.03", "H#2": "0.00 -0.91 0.42"}, "changes_of_bonds_with_those_moves": {"N#1–H#2": 1.07}, "isotopes_in_r²SCAN": [{"change": "D in place of H at H#2", "wavenumber_cm⁻¹": 2566, "shift_cm⁻¹": -946.7, "ratio_of_H's_to_D's": 1.369}, {"change": "¹⁵N in place of ¹⁴N at N#1", "wavenumber_cm⁻¹": 3506, "shift_cm⁻¹": -7.6}], "anharmonic_in_r²SCAN": {"fundamental_cm⁻¹": 3378, "change_from_the_harmonic_%": -3.9, "first_overtone_cm⁻¹": 6618, "fundamental_with_D_cm⁻¹": 2494, "ratio_of_H's_to_D's": 1.354, "change_in_N#1–H#2_in_Å_and_energy_in_eV": ["-0.257 2.620", "-0.129 0.470", "0.000 0.000", "0.129 0.272", "0.257 0.856", "0.386 1.539"]}, "by_method_cm⁻¹": {"r²SCAN": 3513, "HSE06": 3566, "PBEsol": 3419, "RPBE": 3485}, "methods'_range_as_%_of_their_mean": 4.2}, {"r²SCAN_wavenumber_cm⁻¹": 1246, "degeneracy": 1, "lies": "3% above the host's phonon bands, but so near them that the longest longitudinal optical waves, which the cell lacks, may reach it", "motion": "H#2 moves across its bond to N#1: a bend, or wag.", "shares_of_its_kinetic_energy": {"H#2": 0.64, "N#1": 0.24}, "moves_for_a_longest_of_1": {"N#1": "-0.16 0.00 0.00", "H#2": "1.00 0.00 0.00"}, "changes_of_bonds_with_those_moves": {"N#1–Si#4": 0.17, "N#1–Si#3": -0.17}, "isotopes_in_r²SCAN": [{"change": "D in place of H at H#2", "no_value": "It then mixes with other modes, or no longer counts as local."}, {"change": "¹⁵N in place of ¹⁴N at N#1", "wavenumber_cm⁻¹": 1237, "shift_cm⁻¹": -9.1}], "by_method_cm⁻¹": {"r²SCAN": 1246, "HSE06": 1256, "PBEsol": 1192, "RPBE": 1205}, "methods'_range_as_%_of_their_mean": 5.2}], "light_atoms_in_r²SCAN": [{"atom": "H#2", "neighbours_Å": {"N#1": 1.014}, "principal_axes": [{"axis": "0.00 -0.91 0.42", "force_constant_eV/Å²": 42.8, "own_wavenumber_cm⁻¹": 3399, "quartiles_cm⁻¹": [3510, 3510, 3510]}, {"axis": "-1.00 0.00 0.00", "force_constant_eV/Å²": 5.02, "own_wavenumber_cm⁻¹": 1164, "quartiles_cm⁻¹": [1070, 1250, 1250]}, {"axis": "0.00 0.42 0.91", "force_constant_eV/Å²": 0.48, "own_wavenumber_cm⁻¹": 359, "quartiles_cm⁻¹": [320, 340, 370]}], "harmonic_zero_point_energy_saved_by_D_meV": 87}, {"atom": "N#1", "neighbours_Å": {"H#2": 1.014, "Si#4": 1.709, "Si#3": 1.709}, "principal_axes": [{"axis": "-0.01 -0.90 0.44", "force_constant_eV/Å²": 55.3, "own_wavenumber_cm⁻¹": 1036, "quartiles_cm⁻¹": [340, 500, 750]}, {"axis": "-1.00 0.01 -0.01", "force_constant_eV/Å²": 49.9, "own_wavenumber_cm⁻¹": 984, "quartiles_cm⁻¹": [950, 1010, 1170]}, {"axis": "0.00 0.44 0.90", "force_constant_eV/Å²": 5.05, "own_wavenumber_cm⁻¹": 313, "quartiles_cm⁻¹": [220, 260, 340]}]}], "bonds_by_method_Å": {"N#1–H#2": {"r²SCAN": 1.014, "HSE06": 1.012, "PBEsol": 1.025, "RPBE": 1.018}}, "host_crystal": {"primitive_cell_Å": ["0.0000 0.0000 4.8559", "4.4423 2.7505 0.0000", "-4.4423 2.7505 0.0000"], "supercell_matrices": {"80 sites": [[0, 2, 0], [1, -1, -2], [-2, 1, 0]]}}, "run_times": ["r²SCAN relaxation, force constants and local modes, in VASP, in the small cell (81 atoms): 1,318 s on 16 vCPUs (AMD EPYC).", "HSE06 relaxation and displacements, in VASP, in the small cell (81 atoms): 1,095 s on 32 vCPUs (AMD EPYC).", "PBEsol relaxation and displacements, in VASP, in the small cell (81 atoms): 187 s on 16 vCPUs (AMD EPYC).", "RPBE relaxation and displacements, in VASP, in the small cell (81 atoms): 363 s on 16 vCPUs (Intel Xeon).", "r²SCAN single point at another spin, in VASP, in the small cell (81 atoms): 139 s on 16 vCPUs (AMD EPYC)."]}